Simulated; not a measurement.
{"formula": "Sr13Si14O", "space_group": "C2/m", "property": "plasma frequency and Fermi velocity", "method": {"name": "r²SCAN", "program": "The DFT code and BoltzTraP2 26.3.1", "known_error": "In our tests on 28 metals, its plasma frequencies missed the measured ones by 13% in the median and were mostly too high, most of all in the magnets Fe and FeSn, at 1.7 and 2.6 times the measured."}, "notes": ["BoltzTraP2 interpolated the bands from 1667 irreducible k-points. The sums over the Fermi surface are at 300 K, without spin–orbit coupling. The plasma frequency is Drude's, unscreened. All electrons are taken to have one mean free path λ, which isn't calculated. Correlations that make electrons heavier are left out."], "structure": {"cell": {"a": 22.078, "b": 4.828, "c": 16.876, "beta": 125.16}, "sites": [["Sr", "2a", 0, 0, 0], ["Sr", "4i", 0.31, 0, 0.1115], ["Sr", "4i", 0.3097, 0, 0.3574], ["Sr", "4i", 0.3175, 0, 0.6091], ["Sr", "4i", 0.3484, 0, 0.8845], ["Sr", "4i", 0.4976, 0, 0.1491], ["Sr", "4i", 0.4983, 0, 0.38], ["Si", "4i", 0.0634, 0, 0.3096], ["Si", "4i", 0.0667, 0, 0.5505], ["Si", "4i", 0.0695, 0, 0.7902], ["Si", "4i", 0.1299, 0, 0.2376], ["Si", "4i", 0.1318, 0, 0.9608], ["Si", "4i", 0.1363, 0, 0.4833], ["Si", "4i", 0.1421, 0, 0.725], ["O", "2b", 0, 0.5, 0]], "relaxed_in": "r²SCAN", "starting_structure": "a guess, made by putting other elements into another crystal's structure, and relaxing or resizing it with learned potentials"}, "values": {"plasma_frequency_eV": 1.57, "rms_fermi_velocity_1e5_m_per_s": 2.66, "resistivity_times_mean_free_path_1e-16_ohm_m2": 57.3, "lowest_plasma_frequency_eV": 1.11, "highest_plasma_frequency_eV": 1.97, "resistivity_times_mean_free_path_along_best_axis_1e-16_ohm_m2": 37.2, "resistivity_times_mean_free_path_along_worst_axis_1e-16_ohm_m2": 109}, "ground_state": {"method": "r²SCAN", "program": "dft", "energy_above_hull_meV_per_atom": 6, "magnetic_order": "none"}, "notes_on_the_results": {"notes": ["The plasma frequency is 1.97 eV along b, 1.53 at 26° from a and 1.11 at 26° from the normal to the ab plane, with a root mean square of 1.57.", "The resistivity times λ is 37.2 × 10⁻¹⁶ Ω m² along b, 61.2 at 22° from a and 109 at 22° from the normal to the ab plane, with a harmonic mean of 57.3."]}, "run_times": {"this_property": ["r²SCAN single point with band energies, 10 runs (28 atoms, 81 k-points): from 21 s (bands at 36 k-points) to 2.2 min (bands at 834 k-points) on 16 vCPUs (AMD EPYC), summing to 11 min.", "BoltzTraP2, band interpolation and Boltzmann transport, 5 runs (28 atoms, 9 bands): from 2 s (36 irreducible k-points) to 14 s (1,667 irreducible k-points) on 4 vCPUs (AMD EPYC), summing to 23 s.", "Together these used 3.0 vCPU-hours."]}}